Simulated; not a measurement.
{"formula": "Gd2ThP3", "space_group": "Immm", "property": "magnetic ground state among collinear orders", "method": {"name": "r²SCAN", "program": "dft", "known_error": "On compounds whose moments are Gd's in our tests, it told rightly whether a magnet has a net moment or is an antiferromagnet in 74 of 88, and gave a net moment to 14 of the 68 antiferromagnets. Its competing phases and elements may have used any of our builds. Put on one zero, their energies agreed within 0.13 meV per atom in nine of ten, but about one magnetic run in fifty ended in another state."}, "notes": ["The moments are spins alone, and a site's is that within a sphere whose radius is about 0.4 of its atom's shortest bond.", "A label such as P2 counts that element's sites, in the structure's order.", "The values with spin–orbit coupling rest on a further run, with no atom moved and the spins started along c. All the others leave it out.", "r²SCAN can choose the wrong magnetic order in a metal."], "caution": "Some of these results are doubtful; see the notes after them.", "values": {"magnetic_order": "antiferromagnetic", "kind_of_order_is_decided_in_this_method": true, "net_moment_μB_per_formula_unit": 0.0, "site_moments_μB": {"Gd": [7.03, -7.03], "P2": [0.03, -0.03]}, "with_spin_orbit": {"sizes_of_spin_moments_μB": {"Gd": 7.0}}, "without_it_on_the_same_k_points": {"sizes_of_spin_moments_μB": {"Gd": 7.03}}, "list_of_orders": [{"order": "the ground state's order (spins opposed in 3/7 of the Gd–Gd pairs at 4.09 Å and all at 5.79 Å)", "energy_meV_per_magnetic_atom": -9.8}, {"order": "spins opposed in 2/7 of the Gd–Gd pairs at 4.09 Å and half at 5.79 Å", "energy_meV_per_magnetic_atom": -8.7}, {"order": "spins opposed in 4/7 of the Gd–Gd pairs at 4.09 Å and all at 5.79 Å", "energy_meV_per_magnetic_atom": -8.7}, {"order": "spins opposed in 1/7 of the Gd–Gd pairs at 4.09 Å and half at 5.79 Å", "energy_meV_per_magnetic_atom": -7.9}, {"order": "parallel spins", "energy_meV_per_magnetic_atom": 0}]}, "structure": {"cell": {"a": 4.098, "b": 5.79, "c": 12.261}, "sites": [["Gd", "4i", 0, 0, 0.3331], ["Th", "2a", 0, 0, 0], ["P", "2d", 0.5, 0, 0.5], ["P", "4j", 0.5, 0, 0.1682]], "relaxed_in": "r²SCAN", "starting_structure": "a guess, made by putting other elements into another crystal's structure, and relaxing or resizing it with learned potentials"}, "ground_state": {"method": "r²SCAN", "program": "dft", "energy_above_hull_meV_per_atom": 0}, "notes_on_the_results": {"notes": ["By their coarse meshes of k-points, the list's energies can be several meV off.", "Spins are opposed in 3/7 of the Gd–Gd pairs at 4.09 Å and in all at 5.79 Å. The spins form (011) layers 1.8 to 3.5 Å apart, two up and two down.", "This is the lowest state found from ten collinear starts. The list's distances and energies, per Gd, are from rougher runs with fewer k-points, on the structure relaxed from parallel spins. With the full k-points, and relaxed only where that promised a gain, this state lies 8.0 meV per Gd below parallel spins. Relaxing this order promised next to no gain, so its structure is the one to which the parallel start relaxed. The list leaves out further states, from −5.9 up."]}}